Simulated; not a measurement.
{"series": "Thermal ALD from RhCl3 and Al(CH3)3", "what_changes": "the film or its face", "about": "These values are gathered from the members' own records, and the series may have further members that aren't given here. A pair of members is compared in the methods that have both. The methods disagree on it if two put it in opposite orders, each by more than any stated margin, and it's otherwise too close to tell if one is within that margin. Signs are counted likewise. A percentage is null where the mean size is within the margin. Agreement between methods doesn't show that they're right.", "quantities": [{"quantity": "the lowest temperature at which the precursor by itself goes on depositing its metal, or a carbide, nitride, oxide or phosphide of it, in K", "methods_and_checks": ["Our own mean-field simulations of thermal ALD on one face of the film, every 25 °C from 50 to 650 °C, with rate constants from plane-wave DFT: rev-vdW-DF2's structures and vibrations, and each functional's single points. Doses are 10 Pa of the precursor for 2 s and 100 Pa of each co-reactant for 10 s. optB88-vdW is close kin to rev-vdW-DF2, and RPBE has no dispersion, which can give a molecule a false barrier to landing. The model has only the film's own surface and buries free carbon only where a quantity says so, so it can miss the decomposition that ends a real window. It assumes that by-products never return, so that an uphill cycle can run, that a dose of Si or B limits itself, and that just one layer of a compound film can react in a cycle, and mixes freely. It also assumes that H and a co-reactant's own species don't crowd the precursor's, though in DFT's layers they do. Many windows rest on that, so a note gives rev-vdW-DF2's value with shared crowding where it differs. Each cycle has its own list of steps, whose choice can change a carbon-bearing precursor's growth hundreds of times, and decide whether there is any. A full layer can jam, since a step's products need their whole size in it, which can give a false lack of growth. Growth can be very sensitive to those sizes: making one residue 7% smaller cut one cycle's a hundredfold, and giving fragments that differ only in H their own sizes, in place of one, moved some onsets by over 200 K, in several functionals alike. Growth counts as the film's where it's near its composition, the precursor doesn't go on depositing with its residues, and no one foreign solid stays favoured, with over one atom a nm² of its foreign elements on the face, through all the doses (in unlimited growth, the precursor's) of the last cycle, or of most of the last ones where they swing. One usually is after some dose, so a real film may be impure. Growth doesn't count as self-limited where a longer dose of the precursor, or of a co-reactant with Al or Zn, was found to raise the deposit steeply, to several layers. All four functionals put every checked deposition from a halide, a carbonyl or RuO4 too far uphill, by about half of its enthalpy's mean size, so a lack of growth, or etching, may be false even where they agree. This model missed our pass mark against published processes (70% of each outcome right, and temperatures within 50 K, better than guessing their median and 75% in order). So did an earlier version, whose cases guided its changes. It ran at its own doses, on flat faces, and is fitted to no case, but wasn't built blind to any. Growth counted, self-limited or not, at any temperature that the paper tried, unless one foreign solid stayed favoured. The figures are rev-vdW-DF2's. Its new cases are too few for a pass. Of 6 processes that grew the metal, it grew it in 3, but all of those are just old cases with one more dose. In 6 that grew an oxide or a nitride, it grew no metal, but nothing else either. For 7 precursors, its temperatures of decomposition were a mean 219 K from the published ones (42% of the absolute temperature; +162 K with its sign), or 120 K (23%; +40 K) if their carbon can become graphite, against 85 K for guessing their median. Many of the published ones are only upper bounds, and one is disputed. On the old cases, which are no test of the changes, it grew the metal in 19 of the 24 that did (RPBE in 4, and rev-vdW-DF2 in 2 if every adsorbate crowds every other), and wrongly in 3 of the 11 that didn't. It was off by 78 K (16%; +58 K) in 18 lowest reported temperatures of growth, against 47 K for guessing, and by 267 K (50%; +255 K) in 8 of decomposition, or 126 K (24%; +37 K) with graphite, against 86 K. Temperatures outside 50 to 650 °C count as those ends, and without graphite 9 of the 15 precursors didn't decompose below 650 °C. Most of the processes that grew the metal burn the ligands of Ru, Rh or Ir, and none confirms the model's growth from a chloride, or of a silicide or an aluminide. The model also missed our pass mark on published processes for Co, Cu, Ni, Pt, W and four nitrides, with no silicide or aluminide among them. They were listed beforehand, but the model was then changed after runs on closely related cycles, and a few weren't calculated. In rev-vdW-DF2 it grew the metal in 13 of 15 that did (7 if every adsorbate crowds every other, and 4 in RPBE), though two of those were only a Cu precursor's own decomposition. The count stayed at 13 until more of nitrogen's steps were added, which made it 14, but that came after these results had been seen, so the gain is no test. It grew the metal in just 2 of 12 more that had been set aside as poorer tests. It grew a conducting nitride in 2 of 10 that did, and only from 450 °C. Of 28 that gave an oxide, another nitride or nothing, it wrongly grew the conductor in 11 (4 with that crowding), and nothing in 14. With O₂ or O₃ as the only co-reactant, all 12 processes of Co, Cu, Ni and W really gave oxides, but it gave the metal in 7. It was off by a mean 122 K (23% of the absolute temperature; +89 K with its sign) in 11 lowest reported temperatures of growth, most of all on the nitrides, against 79 K for guessing their median. In 11 temperatures of decomposition, many only bounds and none on Cu or Ni, it was off by 264 K (51%; +264 K), or 135 K (26%; +84 K) with graphite, against 66 K. Those figures count as 650 °C the 2 that didn't grow below that, and the 7 that didn't decompose (1 with graphite)."], "members": [{"member": "Rh(111)", "note": "In rev-vdW-DF2, if it is as volatile as RhI3, RhCl3's dose is over 10,000 times its vapour pressure at 50 to 575 °C, so it would probably just condense there. The model doesn't let it, so any growth there may be false.", "rev-vdW-DF2": 523.0, "r²SCAN+rVV10": 573.0, "optB88-vdW": 523.0, "RPBE": 423.0}, {"member": "RhAl(110)", "note": "Any metal from the precursor by itself grows at this compound face's rates, though it would soon cover the face, so such growth may be false. In rev-vdW-DF2, if it is as volatile as RhI3, RhCl3's dose is over 10,000 times its vapour pressure at 50 to 575 °C, so it would probably just condense there. The model doesn't let it, so any growth there may be false. Near or below the simulated amounts of Cl*, DFT's layers rebuild the face or react, so their saturation is unsure, and a real face may go on reacting.", "rev-vdW-DF2": 448.0, "r²SCAN+rVV10": 523.0, "optB88-vdW": 473.0, "RPBE": 398.0}], "agreement": {"margin": 25.0, "all methods but RPBE": {"on_each_member's_sign": {"agree": 2, "disagree": 0}, "on_each_pair's_order": {"agree": 1, "disagree": 0}}, "all methods": {"on_each_member's_sign": {"agree": 2, "disagree": 0}, "on_each_pair's_order": {"agree": 0, "disagree": 0, "too_close_to_tell": 1}}, "r²SCAN+rVV10 against rev-vdW-DF2": {"on_each_member's_sign": {"agree": 2, "disagree": 0}, "on_each_pair's_order": {"agree": 1, "disagree": 0}, "mean_difference": 62.5, "mean_absolute_difference_as_percent_of_the_mean_size": 12.9, "mean_absolute_difference_in_changes_between_members_as_percent_of_their_mean_size": 33.3}, "optB88-vdW against rev-vdW-DF2": {"on_each_member's_sign": {"agree": 2, "disagree": 0}, "on_each_pair's_order": {"agree": 1, "disagree": 0}, "mean_difference": 12.5, "mean_absolute_difference_as_percent_of_the_mean_size": 2.6, "mean_absolute_difference_in_changes_between_members_as_percent_of_their_mean_size": 33.3}, "RPBE against rev-vdW-DF2": {"on_each_member's_sign": {"agree": 2, "disagree": 0}, "on_each_pair's_order": {"agree": 0, "disagree": 0, "too_close_to_tell": 1}, "mean_difference": -75.0, "mean_absolute_difference_as_percent_of_the_mean_size": 15.4, "mean_absolute_difference_in_changes_between_members_as_percent_of_their_mean_size": 66.7}}}, {"quantity": "the width of the film's window of self-limited growth up to 400 °C, in K (25 for each temperature in it)", "methods_and_checks": ["Our own mean-field simulations of thermal ALD on one face of the film, every 25 °C from 50 to 650 °C, with rate constants from plane-wave DFT: rev-vdW-DF2's structures and vibrations, and each functional's single points. Doses are 10 Pa of the precursor for 2 s and 100 Pa of each co-reactant for 10 s. optB88-vdW is close kin to rev-vdW-DF2, and RPBE has no dispersion, which can give a molecule a false barrier to landing. The model has only the film's own surface and buries free carbon only where a quantity says so, so it can miss the decomposition that ends a real window. It assumes that by-products never return, so that an uphill cycle can run, that a dose of Si or B limits itself, and that just one layer of a compound film can react in a cycle, and mixes freely. It also assumes that H and a co-reactant's own species don't crowd the precursor's, though in DFT's layers they do. Many windows rest on that, so a note gives rev-vdW-DF2's value with shared crowding where it differs. Each cycle has its own list of steps, whose choice can change a carbon-bearing precursor's growth hundreds of times, and decide whether there is any. A full layer can jam, since a step's products need their whole size in it, which can give a false lack of growth. Growth can be very sensitive to those sizes: making one residue 7% smaller cut one cycle's a hundredfold, and giving fragments that differ only in H their own sizes, in place of one, moved some onsets by over 200 K, in several functionals alike. Growth counts as the film's where it's near its composition, the precursor doesn't go on depositing with its residues, and no one foreign solid stays favoured, with over one atom a nm² of its foreign elements on the face, through all the doses (in unlimited growth, the precursor's) of the last cycle, or of most of the last ones where they swing. One usually is after some dose, so a real film may be impure. Growth doesn't count as self-limited where a longer dose of the precursor, or of a co-reactant with Al or Zn, was found to raise the deposit steeply, to several layers. All four functionals put every checked deposition from a halide, a carbonyl or RuO4 too far uphill, by about half of its enthalpy's mean size, so a lack of growth, or etching, may be false even where they agree. This model missed our pass mark against published processes (70% of each outcome right, and temperatures within 50 K, better than guessing their median and 75% in order). So did an earlier version, whose cases guided its changes. It ran at its own doses, on flat faces, and is fitted to no case, but wasn't built blind to any. Growth counted, self-limited or not, at any temperature that the paper tried, unless one foreign solid stayed favoured. The figures are rev-vdW-DF2's. Its new cases are too few for a pass. Of 6 processes that grew the metal, it grew it in 3, but all of those are just old cases with one more dose. In 6 that grew an oxide or a nitride, it grew no metal, but nothing else either. For 7 precursors, its temperatures of decomposition were a mean 219 K from the published ones (42% of the absolute temperature; +162 K with its sign), or 120 K (23%; +40 K) if their carbon can become graphite, against 85 K for guessing their median. Many of the published ones are only upper bounds, and one is disputed. On the old cases, which are no test of the changes, it grew the metal in 19 of the 24 that did (RPBE in 4, and rev-vdW-DF2 in 2 if every adsorbate crowds every other), and wrongly in 3 of the 11 that didn't. It was off by 78 K (16%; +58 K) in 18 lowest reported temperatures of growth, against 47 K for guessing, and by 267 K (50%; +255 K) in 8 of decomposition, or 126 K (24%; +37 K) with graphite, against 86 K. Temperatures outside 50 to 650 °C count as those ends, and without graphite 9 of the 15 precursors didn't decompose below 650 °C. Most of the processes that grew the metal burn the ligands of Ru, Rh or Ir, and none confirms the model's growth from a chloride, or of a silicide or an aluminide. The model also missed our pass mark on published processes for Co, Cu, Ni, Pt, W and four nitrides, with no silicide or aluminide among them. They were listed beforehand, but the model was then changed after runs on closely related cycles, and a few weren't calculated. In rev-vdW-DF2 it grew the metal in 13 of 15 that did (7 if every adsorbate crowds every other, and 4 in RPBE), though two of those were only a Cu precursor's own decomposition. The count stayed at 13 until more of nitrogen's steps were added, which made it 14, but that came after these results had been seen, so the gain is no test. It grew the metal in just 2 of 12 more that had been set aside as poorer tests. It grew a conducting nitride in 2 of 10 that did, and only from 450 °C. Of 28 that gave an oxide, another nitride or nothing, it wrongly grew the conductor in 11 (4 with that crowding), and nothing in 14. With O₂ or O₃ as the only co-reactant, all 12 processes of Co, Cu, Ni and W really gave oxides, but it gave the metal in 7. It was off by a mean 122 K (23% of the absolute temperature; +89 K with its sign) in 11 lowest reported temperatures of growth, most of all on the nitrides, against 79 K for guessing their median. In 11 temperatures of decomposition, many only bounds and none on Cu or Ni, it was off by 264 K (51%; +264 K), or 135 K (26%; +84 K) with graphite, against 66 K. Those figures count as 650 °C the 2 that didn't grow below that, and the 7 that didn't decompose (1 with graphite)."], "members": [{"member": "Rh(111)", "note": "With shared crowding, 25 K. At 275 °C rev-vdW-DF2 favours solid C after Al(CH3)3, by 1.16 eV an atom. The model keeps such atoms on top, for another dose to remove, so a real film may be less pure, or that solid. AlCl leaves as fast as its vapour pressure in the model allows at 300 to 400 °C in r²SCAN+rVV10. That rate is an upper bound, and the pressure can be several powers of ten off, so any etching, onset or end of growth there is unsure. In rev-vdW-DF2, if it is as volatile as RhI3, RhCl3's dose is over 10,000 times its vapour pressure at 50 to 575 °C, so it would probably just condense there. The model doesn't let it, so any growth there may be false. Such swings need the model's uniform layer, and may not be real. Near or below the simulated amounts of CHC*, DFT's layers rebuild the face or react, so their saturation is unsure, and a real face may go on reacting.", "r²SCAN+rVV10": 50.0, "RPBE": 0.0}, {"member": "RhAl(110)", "note": "Any metal from the precursor by itself grows at this compound face's rates, though it would soon cover the face, so such growth may be false. In rev-vdW-DF2, if it is as volatile as RhI3, RhCl3's dose is over 10,000 times its vapour pressure at 50 to 575 °C, so it would probably just condense there. The model doesn't let it, so any growth there may be false. At 75 °C in rev-vdW-DF2; 150 °C in r²SCAN+rVV10 the cycles don't settle, but swing, and their mean is given. Such swings need the model's uniform layer, and may not be real. Near or below the simulated amounts of Cl*, DFT's layers rebuild the face or react, so their saturation is unsure, and a real face may go on reacting.", "rev-vdW-DF2": 0.0, "r²SCAN+rVV10": 0.0, "optB88-vdW": 0.0, "RPBE": 0.0}]}]}